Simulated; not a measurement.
{"solid": "MoCl3", "about": "A crystal that was tested as a rival to conductors in their atomic layer deposition. It may be unstable, or no solid at these temperatures. It was relaxed from 2 structures of databases, of which the lowest goes on, with no shaking. No other forms were searched, so this needn't be the lowest or the usual one.", "method": "Plane-wave PAW DFT, with no Hubbard U or spin–orbit coupling. rev-vdW-DF2 made the structures, and the other functionals are single points on those. Each energy had a search for lower electronic states, and is extrapolated to no smearing. optB88-vdW is close kin to rev-vdW-DF2, so their agreement shows little, and RPBE has no dispersion, which leaves layered and molecular crystals strained or unbound. Every functional's thermal terms come from rev-vdW-DF2's harmonic phonons (by phonopy), at a fixed volume, with no electronic, magnetic or configurational entropy. Melting, sublimation and other changes of phase are ignored.", "lab_check": "This sort of solid hasn't been checked against measurements here.", "formation_in_eV_an_atom": {"from": "solid Mo and Cl₂ as an ideal gas at 1 bar", "static_energy": {"rev-vdW-DF2": -1.062, "r²SCAN+rVV10": -1.255, "optB88-vdW": -1.149, "RPBE": -0.806}, "agreement_on_that": "The methods agree on the sign, and range over 0.45 eV an atom, or 42% of their mean.", "enthalpy_at_298_K": {"rev-vdW-DF2": -1.047, "r²SCAN+rVV10": -1.239, "optB88-vdW": -1.133, "RPBE": -0.79}, "free_energy_at_200_°C": {"rev-vdW-DF2": -0.748, "r²SCAN+rVV10": -0.941, "optB88-vdW": -0.835, "RPBE": -0.492}, "free_energy_at_300_°C": {"rev-vdW-DF2": -0.687, "r²SCAN+rVV10": -0.88, "optB88-vdW": -0.774, "RPBE": -0.431}, "free_energy_at_400_°C": {"rev-vdW-DF2": -0.627, "r²SCAN+rVV10": -0.82, "optB88-vdW": -0.714, "RPBE": -0.371}}, "in_rev-vdW-DF2": {"space_group": "C2/c (15)", "volume_in_Å³_an_atom": 22.28, "shortest_distances_in_Å": {"Cl–Cl": 3.216, "Cl–Mo": 2.36, "Mo–Mo": 2.646}, "structure": {"cell": {"a_Å": 5.726, "b_Å": 5.726, "c_Å": 12.064, "alpha": 90.878, "beta": 90.878, "gamma": 115.631}, "fractional_positions": "Mo 0.0215 0.9785 0.7500; Mo 0.9785 0.0215 0.2500; Mo 0.7056 0.2944 0.2500; Mo 0.2944 0.7056 0.7500; Cl 0.6515 0.6733 0.6391; Cl 0.6640 0.0087 0.8612; Cl 0.0046 0.3202 0.1126; Cl 0.6798 0.9954 0.3874; Cl 0.6733 0.6515 0.1391; Cl 0.0087 0.6640 0.3612; Cl 0.3267 0.3485 0.8609; Cl 0.3202 0.0046 0.6126; Cl 0.9913 0.3360 0.6388; Cl 0.3360 0.9913 0.1388; Cl 0.9954 0.6798 0.8874; Cl 0.3485 0.3267 0.3609"}, "other_forms": [{"space_group": "C2/m (12)", "higher_by_eV_an_atom": 0.001}], "phonons": {"atoms_in_the_supercell": 48, "highest_in_cm⁻¹_with_no_LO–TO_splitting": 392, "zero_point_energy_in_eV_an_atom": 0.038, "entropy_at_298_K_in_J/K_a_mole_of_formula_units": 118.9}}, "Kohn–Sham_gap_in_eV_on_the_k-mesh,_which_can_miss_the_band_edges_or_a_crossing": {"rev-vdW-DF2": 1.06, "r²SCAN+rVV10": 2.07, "optB88-vdW": 1.13, "RPBE": 1.36}, "moments_in_μB": {"rev-vdW-DF2": {"largest_on_an_atom": 1.21, "net_a_formula_unit": 0.0}, "r²SCAN+rVV10": {"largest_on_an_atom": 1.64, "net_a_formula_unit": 0.0}, "optB88-vdW": {"largest_on_an_atom": 1.24, "net_a_formula_unit": 0.0}, "RPBE": {"largest_on_an_atom": 1.36, "net_a_formula_unit": 0.0}}, "doubts": ["Only collinear magnetic orders that fit this cell were searched. Without a U these functionals describe such a salt's open d shells poorly."], "run_times": ["rev-vdW-DF2 relaxation of a crystal, 4 runs (8 to 16 atoms): 9 to 17 s each on 16 vCPUs (AMD EPYC).", "rev-vdW-DF2 single point, with a search for lower electronic states, 4 runs (8 to 16 atoms): 15 to 50 s each on 16 vCPUs (AMD EPYC).", "r²SCAN+rVV10 single point, with a search for lower electronic states (16 atoms): 39 s on 16 vCPUs (AMD EPYC).", "optB88-vdW single point, with a search for lower electronic states (16 atoms): 37 s on 16 vCPUs (AMD EPYC).", "RPBE single point, with a search for lower electronic states (16 atoms): 26 s on 16 vCPUs (AMD EPYC).", "rev-vdW-DF2 forces for phonopy's finite displacements, in the DFT code (48 atoms): 352 s on 16 vCPUs (AMD EPYC)."]}